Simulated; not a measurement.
{"formula": "NaH3As2O7", "space_group": "C2/m", "property": "effective masses", "method": {"name": "r²SCAN without spin–orbit coupling or phonons, as the bare bands' conductivity masses, averaged over each edge's carriers at 300 K", "program": "The DFT code and BoltzTraP2 26.3.1", "known_error": "We have no test on bands as narrow as its holes', whose masses depend strongly on the functional, and whose real carriers often hop as small polarons, while in our tests the electrons' masses of 12 semiconductors were 8% off HSE06's."}, "notes": ["A carrier's mass is the harmonic mean over directions.", "The distance to the next band is the least at one k-point, among the states within 0.1 eV of the edge.", "Coordinates of k are in the reciprocal axes of the conventional cell.", "The remaining notes are on the crystal's structure and ground state.", "The gap in r²SCAN is typically 20 to 30% too narrow, by our tests."], "values": {"electron_mass_mₑ": 0.55, "electron_masses_by_direction_mₑ": {"at 16° from the normal to the ab plane": 0.52, "along b": 0.56, "at 16° from a": 0.57}, "electron_density_of_states_mass_mₑ": 0.54, "effective_density_of_conduction_states_at_300_K_per_cm3": 9.9e+18, "conduction_bottom_at": "Γ", "distance_to_the_next_conduction_band_eV": 1.56, "hole_mass_mₑ": 6.0, "hole_masses_by_direction_mₑ": {"at 6° from [10−1]": 2.9, "at 27° from the normal to the ab plane": 11, "along b": 18}, "hole_density_of_states_mass_mₑ": 5.8, "effective_density_of_valence_states_at_300_K_per_cm3": 3.5e+20, "valence_top_at": "zone-boundary point k = (0, 0, 0.5)", "distance_to_the_next_valence_band_eV": 0.01}, "structure": {"cell": {"a": 11.501, "b": 9.271, "c": 6.007, "beta": 115.65}, "sites": [["Na", "4g", 0, 0.1784, 0], ["H", "4i", 0.319, 0, 0.6856], ["H", "8j", 0.1409, 0.1574, 0.5489], ["As", "4h", 0, 0.3482, 0.5], ["As", "4i", 0.2869, 0, 0.0511], ["O", "4i", 0.1508, 0, 0.072], ["O", "4i", 0.2463, 0, 0.737], ["O", "4i", 0.4105, 0, 0.5491], ["O", "8j", 0.0905, 0.2234, 0.4157], ["O", "8j", 0.1167, 0.3491, 0.8397]], "relaxed_in": "r²SCAN", "starting_structure": "a guess, made by putting other elements into another crystal's structure, and relaxing or resizing it with learned potentials"}, "ground_state": {"method": "r²SCAN", "program": "dft", "energy_above_hull_meV_per_atom": 0, "magnetic_order": "none"}, "run_times": {"this_property": ["r²SCAN single point with band energies, 5 runs (26 atoms, 32 k-points): from 6 s (bands at 56 k-points) to 31 s (bands at 148 k-points) on 16 vCPUs, summing to 90 s.", "BoltzTraP2, band interpolation and Boltzmann transport (26 atoms, 8 bands, 454 irreducible k-points): 6 s on 4 vCPUs (AMD EPYC).", "Together these used 24 vCPU-minutes."]}}